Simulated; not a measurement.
{"reaction": "Mo(CH2CHCHCH2)2 + SiH2Cl2 → Mo(CH2CHCHCH2)2(SiH2Cl)Cl", "what": "Oxidative addition in the gas: the metal inserts into the Si–Cl bond of SiH2Cl2.", "abbreviations": {"CH2CHCHCH2": "butadiene"}, "about": "One reaction of two uncharged molecules in the gas. The first is a precursor for atomic layer or chemical vapour deposition, a fragment of one or the product of its earlier exchanges, and the other a co-reactant, etchant, by-product or radical that it may meet. Such reactions run where doses overlap, and are only analogues of those on a surface. The reaction was listed by rule, so the same pair may react faster in another way, and its molecules may never have been made. Each is taken as a monomer, though some, such as BH3 and many of Al's, dimerise. Formulas show which atoms are joined, and no multiple bonds.", "method": {"program": "PySCF 2.15.1, in Gaussian basis sets with density fitting. Elements beyond Kr have scalar-relativistic core potentials, and lighter ones no relativity.", "search": "The learned potential OrbMol-v2 searched each molecule's shapes, conformers and spins. It sought the path from random guesses with the bonds half made, and by drawing the free molecules together, and followed each saddle down on both sides. Isomers of one complex are taken to interconvert freely.", "structures": "The lowest few forms of each molecule and the lowest path's saddles were relaxed in ωB97X-D3(BJ), in def2-TZVP with def2-SVP on C and H. So were that path's intermediates, and the reactants' complex and the deepest one where the potential binds them by over 34 kJ/mol, in one whole spin. That functional also gave the harmonic vibrations (by finite differences), the dipoles, the Mayer bond orders and the Hirshfeld charges, whose free atoms are spherical, spin-restricted Hartree–Fock ones.", "energies": "Single points on those structures in def2-TZVPD, with no counterpoise correction. ωB97M-V is the main method, and each molecule has the spin that is lowest in it. Open shells are unrestricted, and so is a singlet saddle, pair's complex or molecule with a partly filled d shell, where ωB97X-D3(BJ) finds that lower. Those states were tested for stability only in that functional, from which the others start. The d⁰ molecules of Cr, Ru and Os were tested too, unless a doubt says otherwise, but are taken as open shells only where all four functionals prefer that by 8 kJ/mol or more, since exact exchange favours it. Other singlet molecules are restricted and untested. r²SCAN has no exact exchange, and usually puts barriers too low. Spin–orbit coupling is left out, but for the levels of free O, OH and halogen atoms, which are from separate first-order PBE0 runs in our DFT code.", "thermal_terms": "Ideal gases at 1 bar, of rigid rotors with unscaled harmonic vibrations, each in one conformer. The entropy of modes under about 100 cm⁻¹ is damped by Grimme's formula. All the methods share these terms.", "rates": "Transition-state theory from the free reactants over each saddle, with Eckart's tunnelling. That is in series with their meeting, as hard spheres 5 Å across, and with the products' parting, by detailed balance with such a meeting (or for a single product, with its falling apart at kT/h). They're forward rates, in the limit of high pressure, with any complex in a steady state. An error of 10 kJ/mol changes one eightfold at 300 °C. The shared entropies' error can be tenfold too, and isn't in the spread."}, "known_errors": ["Against measurements on small molecules, ωB97M-V missed three of our five marks. Its reaction enthalpies are off by 7 kJ/mol on average (8%) in 27 cases with no transition metal, which passed, and by 20 (24%) in 14 with one, which missed. Its 16 rates of abstraction are off threefold on average, which passed. Its 12 other rates are off twentyfold, and their changes between like cases by 106%, which missed. The worst are its only two of transition metals: Ti(NMe2)4 with NH3 is ten million times too slow, for no known reason, and Fe(CO)4 with H2, which changes spin, 20,000 times too fast. Its 20 activation energies are off by 7 kJ/mol (42%), which missed. In that order CCSD(T), which lacks that Ti case, is off by 6%, 16%, elevenfold, eightfold and 21%. Four more cases have no calculated rate. Nearly all the rates are of silanes and germanes, and none is of Mo, W, Ru, Rh or Ir, nor of an exchange between centres, a silylation, an addition to an oxo or a transfer of O.", "In 47 random cases with a rate, most of them small, a separate search from other random starts gave one over ten times higher in 1 (2%), by 300,000 times, and over ten times lower in 2.", "DFT refines only the potential's lowest saddle for a stage, unless that fails. "], "molecules": {"Mo(CH2CHCHCH2)2": {"spin": "triplet", "other_spins_over_it_kJ_mol": {"singlet": {"ωB97M-V": 16.9, "PW6B95-D3(BJ)": 13.1, "PBE0-D3(BJ)": 21.9, "r²SCAN-D4": 23.2}}, "charges_e": ["Mo +0.45"], "dipole_D": 1.31, "symmetry_number": 2}, "SiH2Cl2": {"spin": "singlet", "reacting_bonds": ["Si–Cl 2.04 Å, order 1.18"], "charges_e": ["Si +0.35"], "dipole_D": 1.23, "symmetry_number": 2}, "Mo(CH2CHCHCH2)2(SiH2Cl)Cl": {"spin": "singlet", "reacting_bonds": ["Mo–Si 2.50 Å, order 0.79", "Mo–Cl 2.45 Å, order 0.78"], "charges_e": ["Mo +0.48"], "dipole_D": 4.85, "symmetry_number": 1}}, "the_parted_bond_in_the_product": "Si–Cl 2.56 Å, order 0.29", "reaction_enthalpy_at_298_K_kJ_mol": {"ωB97M-V": -124.0, "PW6B95-D3(BJ)": -136.5, "PBE0-D3(BJ)": -126.9, "r²SCAN-D4": -122.6, "range": "13.9 kJ/mol, 11% of their mean size", "signs": "agree"}, "of_which_zero_point_kJ_mol": 13.5, "reaction_entropy_at_298_K_J_mol_K": -206.0, "ωB97M-V_reaction_free_energy_at_1_bar_kJ_mol": {"100 °C": -46.9, "200 °C": -26.2, "300 °C": -5.7, "400 °C": 14.7}, "paths": [{"whole_spin": "singlet", "tries": 116, "path": "The lowest found. A lower one may exist.", "stages": [{"no_barrier": "On the potential the free reactants can fall together into an intermediate with both the old and the new bonds with no barrier. ωB97X-D3(BJ) single points at 19 places on that approach, from +71 to -172 kJ/mol over those molecules in their lowest spins, show none over 4 kJ/mol, though one between two of them wouldn't show, and that functional and basis tend to bind more than ωB97M-V does."}, {"imaginary_mode_cm-1": "126i", "enthalpy_over_the_free_reactants_at_298_K_kJ_mol": {"ωB97M-V": -100.5, "PW6B95-D3(BJ)": -121.8, "PBE0-D3(BJ)": -107.1, "r²SCAN-D4": -109.9, "range": "21.3 kJ/mol, 19% of their mean size", "signs": "agree"}, "of_which_zero_point_kJ_mol": 13.2, "entropy_at_298_K_J_mol_K": -218.5, "parting": ["Si–Cl 2.35 Å, order 0.51"], "forming": ["Mo–Si 2.41 Å, order 0.91", "Mo–Cl 2.59 Å, order 0.62"], "other_bonds_between_the_two": ["Mo–Cl 3.12 Å, order 0.26"], "charge_on_the_first_reactants_atoms_e": 0.35, "structure_Å": "Mo 0.00 0.00 0.00; C 0.55 -0.46 -2.09; H 1.59 -0.14 -2.18; H -0.09 -0.14 -2.92; C 0.27 -1.72 -1.49; H -0.59 -2.33 -1.81; C 0.94 -2.07 -0.31; H 0.58 -2.92 0.26; C 1.88 -1.15 0.26; H 2.25 -1.39 1.26; H 2.61 -0.65 -0.38; C 1.18 1.25 1.39; H 1.91 1.78 0.76; H 1.61 0.82 2.30; C -0.15 1.74 1.49; H -0.73 1.62 2.41; C -0.84 2.11 0.32; H -1.92 2.28 0.37; C -0.16 2.00 -0.94; H -0.75 2.14 -1.84; H 0.87 2.36 -1.01; Cl -2.76 -0.11 -1.46; Si -2.19 -0.87 0.49; H -2.52 -2.30 0.35; H -3.14 -0.15 1.36; Cl -0.62 -1.21 2.20"}]}, {"whole_spin": "triplet", "tries": 208, "path": "The lowest found. A lower one may exist.", "stages": [{"saddle_between": "the reactants' complex and the product, by descents on the potential, whose saddle is like this one", "imaginary_mode_cm-1": "85i", "enthalpy_over_the_free_reactants_at_298_K_kJ_mol": {"ωB97M-V": -10.0, "PW6B95-D3(BJ)": -12.9, "PBE0-D3(BJ)": -13.4, "r²SCAN-D4": -5.4, "range": "8.0 kJ/mol, 77% of their mean size", "signs": "agree"}, "of_which_zero_point_kJ_mol": 7.3, "entropy_at_298_K_J_mol_K": -189.5, "parting": ["Si–Cl 2.18 Å, order 0.81"], "forming": ["Mo–Si 2.87 Å, order 0.29", "Mo–Cl 2.46 Å, order 0.51"], "other_bonds_between_the_two": ["C–Si 2.54 Å, order 0.31"], "charge_on_the_first_reactants_atoms_e": 0.1, "spin_on_them": 1.84, "structure_Å": "Mo 0.00 0.00 0.00; C 1.25 1.77 0.80; H 1.95 1.66 1.64; H 0.45 2.51 0.95; C 1.69 1.44 -0.49; H 2.70 1.04 -0.64; C 0.76 1.32 -1.56; H 1.10 0.93 -2.52; C -0.63 1.72 -1.36; H -1.21 1.70 -2.29; H -0.80 2.64 -0.79; C 0.64 -1.44 1.59; H -0.19 -2.14 1.73; H 1.09 -1.08 2.52; C 1.51 -1.59 0.47; H 2.57 -1.32 0.54; C 0.97 -1.86 -0.81; H 1.63 -1.79 -1.68; C -0.44 -1.99 -0.98; H -0.82 -2.05 -2.00; H -1.03 -2.55 -0.24; Cl -2.06 0.30 1.32; Si -2.73 0.44 -0.75; H -2.41 -0.26 -2.00; H -3.18 1.83 -0.86; Cl -4.51 -0.62 -0.35"}], "lowest_complexes_found": [{"what": "the reactants' complex", "enthalpy_over_the_free_reactants_at_298_K_kJ_mol": {"ωB97M-V": -32.1, "PW6B95-D3(BJ)": -26.6, "PBE0-D3(BJ)": -25.9, "r²SCAN-D4": -18.9, "range": "13.2 kJ/mol, 51% of their mean size", "signs": "agree"}, "entropy_at_298_K_J_mol_K": -166.3, "parting": ["Si–Cl 2.08 Å, order 0.97"], "forming": ["Mo–Si 3.36 Å, order 0.08", "Mo–Cl 2.54 Å, order 0.38"], "charge_on_the_first_reactants_atoms_e": -0.1, "spin_on_them": 1.93}]}], "rates": {"whole_spin": "singlet", "°C": [100, 200, 300, 400], "log10_rate_constant_cm3_per_molecule_and_s": {"ωB97M-V": [-9.6, -9.5, -9.5, -9.8], "PW6B95-D3(BJ)": [-9.6, -9.5, -9.5, -9.5], "PBE0-D3(BJ)": [-9.6, -9.5, -9.5, -9.6], "r²SCAN-D4": [-9.6, -9.5, -9.5, -9.5], "range": [0.0, 0.0, 0.0, 0.3]}, "ωB97M-V_log10_chance_per_collision": [0.0, 0.0, 0.0, -0.4], "ωB97M-V_limited_at_300_°C_by": "the reactants' meeting, so this is only a ceiling, and the need to line up can make the real rate far lower", "ωB97M-V_tunnelling_factor_at_the_highest_saddle": [1.0, 1.0, 1.0, 1.0]}, "doubts": ["A single product has to lose its energy in collisions, so at a reactor's low pressure the rate can be far lower, or the product may fall apart in another way.", "Some of these results are doubtful; see the notes after them."], "notes_on_the_results": {"doubts": ["DFT didn't confirm the potential's lowest saddle for a stage of the triplet path, so the one given is from its next, which was up to 39 kJ/mol higher.", "The rate is the singlet path's, which the reactants in their lowest spins can reach only by a change of spin. That crossing wasn't calculated, and can make it far slower.", "The triplet path, which the reactants enter with no crossing, gives a log10 rate constant of -15.2 at 300 °C in ωB97M-V, which is what would remain if they never crossed on the way in.", "Its highest saddle lies below the free reactants in electronic energy, where transition-state theory overstates the rate."]}, "run_times": ["search over shapes, conformers and spins, with the learned potential OrbMol-v2, 2 runs (5 to 21 atoms): 13 to 159 s each on 4 vCPUs (Intel Xeon).", "ωB97X-D3(BJ) relaxations and vibrations, and single points in four functionals, in PySCF, 2 runs (21 to 26 atoms): 2,442 to 9,328 s each on 16 vCPUs (AMD EPYC, Intel Xeon).", "ωB97X-D3(BJ) relaxations and vibrations, and single points in four functionals, in PySCF (5 atoms): 66 s on 4 vCPUs (AMD EPYC).", "search over shapes, conformers and spins, with the learned potential OrbMol-v2 (26 atoms): 335 s on 16 vCPUs (AMD EPYC).", "search for a reaction's path, with the learned potential OrbMol-v2, 3 runs (26 atoms): 858 to 1,241 s each on 16 vCPUs (AMD EPYC, Intel Xeon).", "ωB97X-D3(BJ) single points along a path, in PySCF (26 atoms): 4,013 s on 16 vCPUs (AMD EPYC).", "ωB97X-D3(BJ) saddle search and vibrations, and single points in four functionals, in PySCF, 2 runs (26 atoms): 3,457 to 21,413 s each on 16 vCPUs (Intel Xeon).", "ωB97X-D3(BJ) relaxation of a complex, its vibrations, and single points in four functionals, in PySCF (26 atoms): 5,699 s on 16 vCPUs (AMD EPYC)."]}